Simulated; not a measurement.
{"formula": "Zr3V2Ga3", "space_group": "P6_3/mcm", "property": "orbital make-up of the electronic states", "method": {"name": "r²SCAN, with Löwdin's projections of the states", "program": "our DFT code", "known_error": "In our tests on 61 crystals, our DFT code and VASP agreed within 0.05 eV on a centre and 1 point on a share nine times in ten, but another choice of orbitals often changes a share by 10 to 60% of itself, and typically moves a centre by 0.1 eV, or by 0.3 for an early metal's d and 0.7 for a metal's p."}, "notes": ["Our DFT code projects the states on free atoms' orbitals, made orthogonal by Löwdin's method, and our own script averages over energy, so counts and shares are approximate.", "A shell's centre is the mean energy of the middle 80% of its filled states, over all its element's atoms, and its marks are the means around their 10% and 90% points. Its count includes its share of the bonds, so a formally empty shell has one too.", "Energies are from the Fermi level, and states are counted down to −17 eV. A shell may have gaps between its marks, so its centre is a mean and needn't be a level. Weight in a distant band can pull a mark far out, and the centre too.", "Densities of states are of both spins, and are converged to about 5%, except beside narrow peaks and in dips. Those at the Fermi level are averaged over about 0.1 eV, so beside a steep edge they take in its tail.", "The rest of the states lies in shells that aren't named, such as most elements' outer s, or in no orbital, as between the atoms. Most metals' empty p shells aren't projected on, so their neighbours' counts and shares take in part of that weight.", "The remaining notes are on the crystal's structure and ground state.", "r²SCAN can give a metal moments that are too large, or that the real one lacks, and can choose the wrong order."], "caution": "The crystal's structure or ground state is in some doubt; see the notes after the results.", "values": {"filled_shells": {"Zr 4d": {"electrons_per_atom": 3.0, "centre_eV": -1.52, "lower_mark_eV": -4.7, "upper_mark_eV": -0.3}, "V 3d": {"electrons_per_atom": 3.8, "centre_eV": -1.23, "lower_mark_eV": -3.2, "upper_mark_eV": -0.4}, "Ga 4s": {"electrons_per_atom": 1.1, "centre_eV": -6.47, "lower_mark_eV": -8.0, "upper_mark_eV": -3.5}, "Ga 4p": {"electrons_per_atom": 2.5, "centre_eV": -2.09, "lower_mark_eV": -5.0, "upper_mark_eV": -0.5}}, "states_at_the_fermi_level_per_eV_per_atom": 0.51, "mean_states_per_eV_per_atom_in_ranges_from_the_fermi_level": {"−1.5 to 0 eV": 1.2, "−0.3 to 0 eV": 0.73, "0 to 0.3 eV": 0.36, "0 to 1.5 eV": 0.65}, "shares_at_the_fermi_level_percent": {"Zr 4d": 43, "V 3d": 31, "Ga 4p": 21, "Ga 4s": 1, "the rest": 5}, "states_at_the_fermi_level_per_eV_per_atom_of_its_element": {"Zr 4d": 0.58, "V 3d": 0.64, "Ga 4s": 0.008, "Ga 4p": 0.28}}, "structure": {"cell": {"a": 7.868, "c": 5.329}, "sites": [["Zr", "6g", 0.2475, 0, 0.25], ["V", "4d", "1/3", "2/3", 0], ["Ga", "6g", 0.599, 0, 0.25]], "relaxed_in": "r²SCAN", "starting_structure": "a guess, made by putting other elements into a known structure and scaling its cell"}, "ground_state": {"method": "r²SCAN", "program": "our DFT code", "energy_above_hull_meV_per_atom": 27, "magnetic_order": "antiferromagnetic"}, "notes_on_the_results": {"notes": ["Within 1.5 eV of the Fermi level the density of states, per eV and atom and averaged over about 0.1 eV, is highest (1.73) at −1.00 eV. It stays above half of that from −1.68 to −0.33 eV, which reaches beyond those 1.5 eV. Within 1.5 eV of the Fermi level it is lowest (0.31) at +0.15 eV.", "The remaining notes are on the crystal's structure and ground state.", "In its magnetic order, a distortion shifts atoms by up to 0.03 Å, which is averaged out in the structure that is given."]}, "run_times": {"this_property": ["Our DFT code, r²SCAN single point with density of states (32 atoms, 105 k-points, 585-point k-mesh for the density of states, spin-polarised): 4.3 min on 16 vCPUs (Intel Xeon)."]}}